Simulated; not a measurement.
{"formula": "LaUBe26", "space_group": "F432", "property": "Bader charges", "method": {"name": "r²SCAN, with Bader's analysis of the density", "program": "our DFT code", "known_error": "In our tests on over 100 crystals, our DFT code's and VASP's mean charges of an element differed by 0.01 e in the median, and by about 0.3 e at most, in perchlorates, where our DFT code's match a calculation with all the electrons."}, "notes": ["Sites are numbered by element in the order of the structure's list, and are given only where an element's atoms differ by 0.05 e or more.", "A Bader charge is not an oxidation state: in a salt it's usually smaller, and in an alloy it also counts how the atoms share the space.", "Our own script averages the atoms' charges, and gives any maximum of the density on a bond between two like atoms of a non-metal or metalloid to those atoms.", "Electrons between the atoms, as in an electride, count as an atom's unless the density has a maximum there.", "The values leave out spin–orbit coupling.", "The remaining notes are on the crystal's structure and ground state.", "A partly filled 5f shell has several states in r²SCAN, and a calculation can end in one that is up to 0.1 eV per atom above the lowest, with another gap and another ranking of the magnetic orders. In our tests, r²SCAN's volumes for metals with moments on uranium ran from 4% too small to 7% too large.", "DFT can miss strong correlation in the 5f bands of uranium, so the real states at the Fermi level may be quite different.", "r²SCAN can give a metal moments that are too large, or that the real one lacks, and can choose the wrong order."], "caution": "The crystal's structure or ground state is in some doubt; see the notes after the results.", "structure": {"cell": {"a": 10.315}, "sites": [["La", "4a", 0, 0, 0], ["U", "4b", 0.5, 0.5, 0.5], ["Be", "8c", 0.25, 0.25, 0.25], ["Be", "96j", 0.0742, 0.1367, 0.7476]], "relaxed_in": "r²SCAN", "starting_structure": "a guess, made by putting other elements into another crystal's structure, and relaxing or resizing it with learned potentials"}, "values": {"mean_charges_e": {"La": 1.31, "U": 1.31, "Be": -0.1}, "charges_of_unlike_sites_e": {"Be1": -7.96, "Be2": 0.55}, "mean_basin_volumes_Å3": {"La": 19.9, "U": 20.8, "Be": 9.0}}, "ground_state": {"method": "r²SCAN", "program": "our DFT code", "energy_above_hull_meV_per_atom": 0, "magnetic_order": "ferromagnetic"}, "notes_on_the_results": {"notes": ["The remaining notes are on the crystal's structure and ground state.", "The ground state's moments on uranium are the spins alone, without the orbital moments that spin–orbit coupling brings. The real moments on uranium, and their order, may be quite different, and in many such metals they vanish."]}, "run_times": {"this_property": ["Our DFT code, r²SCAN single point with Bader charges (28 atoms, 8×8×8 k-mesh, spin-polarised): 87 s on 16 vCPUs (AMD EPYC)."]}}